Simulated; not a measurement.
{"film": "amorphous Ga–Zn oxide (Ga:Zn = 1:2)", "defect": "one F in place of an O", "series": "F atoms in place of O in amorphous Ga–Zn oxide (Ga:Zn = 1:2), from site to site", "method": "Plane-wave PAW DFT in our DFT code, at the one k-point (¼, ¼, ¼) and at the film's own fixed lattice. r²SCAN found the structures, with the middle of a smooth cutoff at 330 eV in the searches and then at 540 eV. HSE06, DD-PBE0 and HISS are single points at those structures, at 510 eV. DD-PBE0 has 1/ε∞ = 0.302 of exact exchange, by the film's calculated ε∞, and HISS is a double range-separated hybrid. An even number of electrons was relaxed without spin, and then tested for a lower magnetic state in r²SCAN, but not in the hybrids. \"HSE06, relaxed\" is no single point, but has each structure converged again in HSE06. At each charge DFT relaxed starting structures about the site. Where a first round of those gave a form of the wanted sort, with an even number of electrons, a learned potential proposed more. The lowest form of that sort was taken, which needn't be the lowest in the cell. Where hops were searched, it then settled, step by step, into any lower minimum that it reaches with its charge kept, either over less than 0.2 eV or, if that minimum is no hop away, by a way no higher than its lowest hop. The film wasn't annealed about it. At +1 it's the ion F⁻ at the chosen O's site, or within 2.5 Å of it. At −1, r²SCAN searched for a form that traps two further electrons on metals, of which one lies within 4.2 Å of that site or of the ion. Where there is none, or the level (+1/−1) lies over the conduction edge, it's a shallow donor as far as this search shows, and any such trap is at most metastable. Its starts had the ion at or beside its site, so that form and level are for an ion that has had no time to diffuse away. Parting into a neutral vacancy and a distant ion is often lower, and is estimated apart, where both were calculated. That adds the vacancy's formation energy to that of the added ion that is its cell's lowest in r²SCAN, with no interaction or barrier. Charge 0 wasn't searched, since all three traps of one electron that we tested gave it to the band in a larger cell. A hop moves the defect by over 1.5 Å, or changes which anions are bonded to each other. It keeps its charge all the way, and in r²SCAN has a barrier back of at least 0.15 eV. Ways on which the charge leaves for a band weren't aimed at, and don't count. A move of under 2.5 Å counts only if the ion both loses a metal and gains one. Changing places with an O was hardly searched. A hop may only cross the void that it's in, and leaving that can take several times as much, so the lowest doesn't show how mobile it is. Its hops were aimed at places between the film's atoms. Most leave its own site vacant, though an O may move in. Those by way of a second vacancy, which may be far lower, weren't searched. A hop's barrier is r²SCAN's highest saddle over the start, with no zero-point energy or correction for images. Where it has several, those within 0.1 eV of that one were tested too, and some lower ones, as where its prefactor is large. Its rate adds the waiting time over any of them that lengthens the wait by a quarter or more in some method. An untested one may still be the slowest. A rate is along that one way, and counts no time in any minimum but the start. A hop's end may fall further. A single hop may be undone, so these aren't the activation energies of diffusion. Climbing-image nudged elastic bands (NEBs) ran towards the likeliest neighbouring minima. A saddle was sought at each hump, and any that converged was relaxed down both sides, until saddles, or NEBs with no hump, joined the two ends, or a few rounds had run. The lowest hops found are given, with each sort of end in turn. Rates are from harmonic transition-state theory with quantum modes and no thermal expansion, times Skodje and Truhlar's tunnelling factor for a parabolic barrier. A prefactor is one saddle's rate divided by exp(−barrier/kT), so it includes the zero-point energy, which the barrier leaves out. Every method's rate has r²SCAN's prefactor, in which any other mode within 15 cm⁻¹ of zero counts as 15. The modes are the whole cell's, at the lower cutoff. Structures and charges are r²SCAN's. A way that was still unjoined after a few rounds of NEBs was dropped, unless those put it under every joined hop, in which case more were run. In, Ga and Zn count as bonded to O, F or N within 2.65, 2.35 and 2.5 Å, and to Cl within 0.35 more. Two anions are bonded within 2.1 Å, or 2.3 with Cl. A metal's count of O leaves out an added O₂. Its bond to O is broken or made if it passes that length by 0.15 Å on both sides.", "film's_making": "The film is modelled by 7 cubic, periodic and stoichiometric cells of 156 atoms, with no surface and no hydrogen of their own. A learned potential cooled each from a melt, at 30 K/ps from 1,900 to 700 K, at no pressure. Most compositions were cooled more slowly, but those like this one then tend to crystallise. 1 more of this film's cells was dropped for beginning to crystallise. r²SCAN relaxed the cells to zero pressure, though a cube keeps a shear stress of about 1 GPa, and aged them: it put a vacancy (neutral, and +2) or a proton at each O, or a hydride beside each metal atom, relaxed, undid that and relaxed again, and kept any form that was over 0.04 eV lower with no O–O or metal–metal bond. A wider search can still find lower ones. A sputtered or ALD film isn't made so, and its structure may differ.", "known_errors": "At 14 sites of seven such defects in two compositions, r²SCAN's search was repeated with about twice the starts and paths. Two, of F and Cl in an O's place, found lower starts and hadn't ended. Of the others' 14 lowest barriers, eight stayed within 0.05 eV, and six fell, by 3 to 23%, so a lower hop is often missed. Converged again in cells four times as large, in r²SCAN at the lower cutoff, 13 barriers moved by 0.06 eV (root mean square; 4% of their mean), and one of them by about 20%. Another, which moves 26 atoms, didn't converge there. At the same structures, 94 r²SCAN barriers, none of them O₂'s, differed in VASP by 0.05 eV (root mean square; 4% of their mean), and the oxide ion's by 9%. Against the RPA at the same structures, 131 barriers of F, Cl, N₂ and the oxide ion differed by 8% in r²SCAN, 4% in HSE06, 5% in DD-PBE0 and 14% in HISS (root mean squares, over their mean of 1.3 eV). These defects' prefactors weren't tested, and nor was the harmonic approximation.", "lab_check": "We know of no measured barrier or rate that is surely this defect's, so these values are unchecked.", "cell": {"atoms": "Ga24 Zn48 O84", "side_Å": 12.54, "film's_density_g/cm³": 5.14}, "site": "cell 6, site 126 (GaZn3), an O that was chosen at random, apart from its cell's others", "charges": [{"charge": "+1", "start": {"it_is": "a fluoride ion", "its_anions": [{"atom": "F", "its_metals_(and_how_many_O_each_has)": "Ga at 1.92 Å (3 O), Zn at 2.20 Å (3 O), Zn at 2.21 Å (3 O)", "Bader_charge_e": -0.79}]}, "search": "18 relaxations at neighbouring places, 8 NEBs and 8 saddles, some of which may be the same", "hops": "None is given.", "barriers_of_the_other_hops_that_were_found,_in_r²SCAN_at_the_lower_cutoff_eV": [1.79, 2.18, 2.73]}], "note_on_the_runs": "A run of rough relaxations has up to four, with the time of all and the steps of the longest.", "run_times": ["rough r²SCAN relaxations of a search, in our DFT code, 5 runs (156 atoms): 282 to 731 s each on 4 vCPUs (AMD EPYC).", "rough r²SCAN bands, with their saddles and descents, in our DFT code, 8 runs (156 atoms): 415 to 1,791 s each on 4 vCPUs (AMD EPYC, Intel Xeon).", "r²SCAN relaxation and single point, in our DFT code (156 atoms): 390 s on 8 vCPUs (Intel Xeon).", "single points in HSE06, DD-PBE0, HISS, with the search for lower states, in our DFT code (156 atoms): 44 s on one H100.", "HSE06 relaxation and single point, in our DFT code (156 atoms): 19 s on one H100.", "the whole cell's rough r²SCAN force constants, by finite differences, in our DFT code, 2 runs (156 atoms): 169 to 173 s each on one H100."]}